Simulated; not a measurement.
{"series": "Adsorption of the hydrogen halides on amorphous HfO₂ with 6.7 OH per nm²", "what_changes": "the halogen", "about": "These values are gathered from the members' own records, and the series may have further members that aren't given here. A pair of members is compared in the methods that have both. The methods disagree on it if two put it in opposite orders, each by more than any stated margin, and it's otherwise too close to tell if one is within that margin. Signs are counted likewise. A percentage is null where the mean size is within the margin. Agreement between methods doesn't show that they're right.", "quantities": [{"quantity": "adsorption energy, in eV", "methods_and_checks": ["Plane-wave PAW DFT, with one adsorbate in a periodic slab's cell. A learned potential proposed the poses, r²SCAN+rVV10 relaxed the best, and the other functionals took its lowest structure, which they relaxed again on metals and left as it was elsewhere, so another form may be lower in them. Each value is for the lowest structure found in which the adsorbate stays whole, counted from the clean slab and the free adsorbate, and is negative for binding. A member that reacted in every start, or in effect in its lowest structure, is missing. Reactions weren't searched for and no barrier was calculated, so a member with no remark on a lower product may be only metastable too. Members can also differ in their cell, as each one's coverage shows, and unlike surfaces in their slab's thickness and in how fully they're ended."], "members": [{"member": "HF", "note": "0.8 per nm²; H bonded to the surface's O at 1.25 Å, hydrogen-bonded, with 1 F–H bond much stretched; the search also met a lower product of a reaction, at -1.55 eV in r²SCAN+rVV10; its class is unchecked against measurements; its own record has a doubt", "r²SCAN+rVV10": -0.97, "rev-vdW-DF2": -0.91, "RPBE-D3": -0.76, "HSE06-D3": -0.95, "ωB97M-V": -0.81}, {"member": "HCl", "note": "0.8 per nm²; hydrogen-bonded; the search also met a lower product of a reaction, at -1.62 eV in r²SCAN+rVV10; its class is unchecked against measurements", "r²SCAN+rVV10": -0.58, "rev-vdW-DF2": -0.53, "RPBE-D3": -0.58, "HSE06-D3": -0.59, "ωB97M-V": -0.43}, {"member": "HBr", "note": "0.8 per nm²; Br partly bonded to the surface's Hf at 3.46 Å, reaching below the outermost atoms; the search also met a lower product of a reaction, at -1.47 eV in r²SCAN+rVV10; its class is unchecked against measurements", "r²SCAN+rVV10": -0.44, "rev-vdW-DF2": -0.36, "RPBE-D3": -0.39, "HSE06-D3": -0.51, "ωB97M-V": -0.48}, {"member": "HI", "note": "0.8 per nm²; no bond to the surface, reaching below the outermost atoms; the search also met a lower product of a reaction, at -1.54 eV in r²SCAN+rVV10; its class is unchecked against measurements", "r²SCAN+rVV10": -0.54, "rev-vdW-DF2": -0.45, "RPBE-D3": -0.49, "HSE06-D3": -0.67, "ωB97M-V": -0.59}], "agreement": {"margin": 0.05, "all methods": {"on_each_member's_sign": {"agree": 4, "disagree": 0}, "on_each_pair's_order": {"agree": 4, "disagree": 1, "too_close_to_tell": 1}}, "rev-vdW-DF2 against r²SCAN+rVV10": {"on_each_member's_sign": {"agree": 4, "disagree": 0}, "on_each_pair's_order": {"agree": 5, "disagree": 0, "too_close_to_tell": 1}, "mean_difference": 0.07, "mean_absolute_difference_as_percent_of_the_mean_size": 11.1, "mean_absolute_difference_in_changes_between_members_as_percent_of_their_mean_size": 8.6}, "RPBE-D3 against r²SCAN+rVV10": {"on_each_member's_sign": {"agree": 4, "disagree": 0}, "on_each_pair's_order": {"agree": 5, "disagree": 0, "too_close_to_tell": 1}, "mean_difference": 0.0775, "mean_absolute_difference_as_percent_of_the_mean_size": 12.3, "mean_absolute_difference_in_changes_between_members_as_percent_of_their_mean_size": 38.7}, "HSE06-D3 against r²SCAN+rVV10": {"on_each_member's_sign": {"agree": 4, "disagree": 0}, "on_each_pair's_order": {"agree": 5, "disagree": 0, "too_close_to_tell": 1}, "mean_difference": -0.0475, "mean_absolute_difference_as_percent_of_the_mean_size": 9.1, "mean_absolute_difference_in_changes_between_members_as_percent_of_their_mean_size": 31.3}, "ωB97M-V against r²SCAN+rVV10": {"on_each_member's_sign": {"agree": 4, "disagree": 0}, "on_each_pair's_order": {"agree": 4, "disagree": 0, "too_close_to_tell": 2}, "mean_difference": 0.055, "mean_absolute_difference_as_percent_of_the_mean_size": 15.8, "mean_absolute_difference_in_changes_between_members_as_percent_of_their_mean_size": 50.3}}}]}